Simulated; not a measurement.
{"film": "amorphous In–Ga–Zn oxide (In:Ga:Zn = 1:1:2)", "defect": "an oxygen vacancy", "series": "Oxygen vacancies in amorphous In–Ga–Zn oxide (In:Ga:Zn = 1:1:2), from site to site", "method": "Plane-wave PAW DFT in our DFT code, at the one k-point (¼, ¼, ¼) and at the film's own fixed lattice. r²SCAN found the structures, with the middle of a smooth cutoff at 330 eV in the searches and then at 540 eV. HSE06, DD-PBE0 and HISS are single points at those structures, at 510 eV. DD-PBE0 has 1/ε∞ = 0.28 of exact exchange, by the film's calculated ε∞, and HISS is a double range-separated hybrid. An even number of electrons was relaxed without spin, and then tested for a lower magnetic state in r²SCAN, but in the hybrids only at saddles with a narrow gap. \"HSE06, relaxed\" is no single point, but has each structure converged again in HSE06. At each charge DFT relaxed starting structures about the site, and for a full shell that stayed there a learned potential proposed more. The lowest form at the site was taken, which needn't be the lowest in the cell. Where hops were searched, it then settled, step by step, into any lower minimum that it reaches with its electrons kept, either over less than 0.2 eV or, if that minimum is no hop away, by a way no higher than its lowest hop. Values are for the settled form unless they say otherwise. A vacancy lies at that O site of the perfect film which is left over when all O are matched to those by the least movement, so it can move while trapped electrons stay on some of the same metals. An ionised one often settles at another site, and its main level then includes that move. Annealing, which wasn't done, would let an ionised one find lower sites and the glass close up further about it, and so raise its levels. A hop moves an O or H by over 1.5 Å to another site, or changes what an H is bonded to. It keeps any trapped electrons at every minimum and saddle on its way, and in r²SCAN has a barrier back of at least 0.15 eV. Its barrier is r²SCAN's highest saddle over the start, with no zero-point energy or correction for images. Where it has several, those within 0.1 eV of that one were tested too, and some lower ones, as where its prefactor is large. Its rate adds the waiting time over any of them that lengthens the wait by a quarter or more in some method. An untested one may still be the slowest. A rate is along that one way, and counts no time in any minimum but the start. A hop's end may fall further. A single hop may be undone, so these aren't the activation energies of diffusion. Climbing-image nudged elastic bands (NEBs) ran towards the likeliest neighbouring minima. A saddle was sought at each hump, and any that converged was relaxed down both sides, until saddles, or NEBs with no hump, joined the two ends, or a few rounds had run. The lowest hops found are given, with each sort of end in turn. Rates are from harmonic transition-state theory with quantum modes and no thermal expansion, times Skodje and Truhlar's tunnelling factor for a parabolic barrier. A prefactor is one saddle's rate divided by exp(−barrier/kT), so it includes the zero-point energy, which the barrier leaves out. Every method's rate has r²SCAN's prefactor, in which any other mode within 15 cm⁻¹ of zero counts as 15. The modes are the whole cell's, at the lower cutoff. Structures and charges are r²SCAN's. In, Ga and Zn count as bonded to O within 2.65, 2.35 and 2.5 Å, and to H within 2.45, 2.2 and 2.25. A bond to O is broken or made if it passes that by 0.15 Å on both sides. Coordinates are in Å from the O, the vacant site, the H or the middle of two H.", "film's_making": "The film is modelled by 8 cubic, periodic and stoichiometric cells of 162 atoms, with no surface and no hydrogen of their own. A learned potential cooled each from a melt, at 30 K/ps from 1,900 to 700 K, at no pressure. Most compositions were cooled more slowly, but those like this one then tend to crystallise. r²SCAN relaxed the cells to zero pressure, though a cube keeps a shear stress of about 1 GPa, and aged them: it put a vacancy (neutral, and +2) or a proton at each O, or a hydride beside each metal atom, relaxed, undid that and relaxed again, and kept any form that was over 0.04 eV lower with no O–O or metal–metal bond. A wider search can still find lower ones. A sputtered or ALD film isn't made so, and its structure may differ.", "known_errors": "At 34 sites r²SCAN's search was repeated with twice the effort and another seed. Of their 50 lowest barriers, 37 stayed within 0.05 eV. The rest moved by a median of 24%, and three several-fold, mostly as the defect began in another form. At the full cutoff and with opposite finite differences, 12 hops' r²SCAN prefactors moved by 0.08 of a decade (root mean square; 20%), but the harmonic approximation itself wasn't tested. Converged again in cells eight times as large, in r²SCAN at the lower cutoff, 61 barriers moved by 0.10 eV (root mean square; 12% of their mean), and most where the defect rearranges the film widely. Nine more had saddles whose filled level lay over r²SCAN's conduction edge or within 0.3 eV of it, and at least four of those ionised. Even with their electrons kept at the defect, the nine fell by 25% on average (17% in HSE06 at those structures), and two by over 75%. At the same structures, 31 r²SCAN barriers differed in VASP by 0.05 eV (root mean square; 6%). Against the RPA at the same structures, 36 barriers of defects with H were on average 12% lower in r²SCAN, and 7 to 8% in HSE06 and DD-PBE0, while HISS's scattered by 12%. For 24 of bare vacancies, the root mean square difference was 5% in HSE06 and DD-PBE0, 10% in r²SCAN and 14% in HISS. ", "lab_check": "We found no measured barrier or rate that is known to be this defect's, so these values are unchecked. Models of films' anneals and transistors' drift that were built on like calculations have missed their tests against measurements.", "cell": {"atoms": "In18 Ga18 Zn36 O90", "side_Å": 12.73, "film's_density_g/cm³": 5.67}, "site": "cell 4, site 107 (InZn2), an O that was chosen at random, apart from its cell's others", "charges": [{"charge": "+2", "start": {"vacant_O_site_in_the_perfect_film,_which_isn't_the_chosen_one": {"its_metals_(and_how_many_O_each_has)": "Zn at 2.03 Å (4 O), Zn at 2.11 Å (4 O), In at 2.11 Å (6 O), In at 2.32 Å (6 O)", "Bader_charge_e": -1.28, "electron's_potential_energy_over_the_mean_at_O_eV": 0.26}}, "search": "20 relaxations at neighbouring places, 55 NEBs and 57 saddles", "hops": [{"hop": "the vacancy moves", "saddles_on_the_way": 2, "at_the_highest": "a rearrangement on the way", "film's_change": {"furthest_move": "O by 2.11 Å", "move_over_0.5_Å": "9 O, 1 In and 2 Zn", "bonds_broken": "2 In–O, 1 Ga–O and 3 Zn–O", "bonds_made": "5 In–O and 3 Zn–O"}, "saddle": {"its_unstable_mode_moves_most": "O", "moving_O's_metals": "Zn at 1.88 Å (4 O), In at 2.13 Å (6 O), Zn at 2.36 Å (4 O), In at 2.58 Å (6 O)", "atoms_within_3.5_Å_of_the_moving_O_xyz": "O 0.00 0.00 0.00; Zn 1.33 1.17 0.61; In -0.75 -0.19 -1.99; Zn -1.22 0.93 1.79; In 1.82 -1.70 -0.68; O 2.85 0.01 -0.10; O -2.71 0.84 0.65; O 0.44 -1.94 -2.27; Zn -2.97 -1.05 0.53; O -0.38 -0.05 3.18; O 0.72 1.15 -3.05; O -2.85 -0.91 -1.53; O 0.71 -3.29 0.19; O 2.20 1.08 2.37; O -1.95 1.57 -2.38", "imaginary_wavenumber_cm⁻¹": 89}, "end": {"metals_about_the_emptied_site": "InZn2"}, "end_over_the_start_eV": {"r²SCAN": 0.59, "HSE06": 0.71, "DD-PBE0": 0.73, "HISS": 0.86, "HSE06, relaxed": 0.72}, "barrier_eV": {"r²SCAN": 0.78, "HSE06": 0.93, "DD-PBE0": 0.95, "HISS": 1.08, "HSE06, relaxed": 0.91}, "barrier's_range_across_methods": {"eV": 0.3, "percent_of_their_mean": 32}, "repeats": [{"method": "Exact exchange with RPA correlation in our DFT code, on r²SCAN's orbitals, with a screening cutoff of 200 eV and at the same k-point and structures. The program warns of so coarse a mesh, but in one InGaZnO₄ cell a 2×2×2 one moved a level and two barriers by under 0.01 eV (about 1% of a barrier).", "barrier_eV": 0.88}], "zero-point_change_eV": -0.05, "rates": {"100 °C": {"prefactor_THz": 270.0, "log10_of_the_rate_per_second": {"r²SCAN": 3.9, "HSE06": 1.9, "DD-PBE0": 1.5, "HISS": -0.2, "HSE06, relaxed": 2.2}, "range_in_decades": 4.1}, "250 °C": {"prefactor_THz": 230.0, "log10_of_the_rate_per_second": {"r²SCAN": 6.8, "HSE06": 5.4, "DD-PBE0": 5.2, "HISS": 3.9, "HSE06, relaxed": 5.6}, "range_in_decades": 2.9}, "400 °C": {"prefactor_THz": 210.0, "log10_of_the_rate_per_second": {"r²SCAN": 8.5, "HSE06": 7.4, "DD-PBE0": 7.2, "HISS": 6.2, "HSE06, relaxed": 7.5}, "range_in_decades": 2.3}}}, {"hop": "the vacancy moves", "saddles_on_the_way": 3, "at_the_highest": "a rearrangement on the way", "film's_change": {"furthest_move": "O by 2.26 Å", "move_over_0.5_Å": "6 O, 6 Zn and 1 In", "bonds_broken": "2 In–O, 1 Ga–O and 4 Zn–O", "bonds_made": "2 In–O and 7 Zn–O"}, "saddle": {"its_unstable_mode_moves_most": "O", "moving_O's_metals": "Zn at 1.98 Å (4 O), In at 2.09 Å (5 O), Zn at 2.43 Å (5 O), In at 2.60 Å (6 O)", "atoms_within_3.5_Å_of_the_moving_O_xyz": "O 0.00 0.00 0.00; Zn 0.91 1.70 -0.45; In -1.49 -1.41 -0.38; Zn 0.68 0.27 2.32; In -1.84 1.58 0.92; O -2.64 0.44 -0.67; O 1.92 -1.15 1.74; O 1.90 1.70 1.25; Zn 1.67 -1.17 -2.10; O -0.58 2.96 -0.13; O -0.69 1.47 2.66; O -0.42 -3.18 -0.13; Ga 3.10 0.33 1.17; O -1.60 -1.58 -2.49; O 2.35 -2.39 -0.75", "imaginary_wavenumber_cm⁻¹": 132}, "end": {"metals_about_the_emptied_site": "In2Zn2"}, "end_over_the_start_eV": {"r²SCAN": 0.75, "HSE06": 0.77, "DD-PBE0": 0.76, "HISS": 0.72, "HSE06, relaxed": 0.79}, "barrier_eV": {"r²SCAN": 0.97, "HSE06": 0.96, "DD-PBE0": 0.95, "HISS": 0.92, "HSE06, relaxed": 0.97}, "barrier's_range_across_methods": {"eV": 0.05, "percent_of_their_mean": 5}, "zero-point_change_eV": -0.01, "other_saddles_that_slow_it": [{"over_r²SCAN's_highest_eV": {"r²SCAN": 0.0, "HSE06": 0.02, "DD-PBE0": 0.02, "HISS": 0.04}, "imaginary_wavenumber_cm⁻¹": 77, "zero-point_change_eV": -0.02, "prefactor_THz": {"100 °C": 170.0, "250 °C": 180.0, "400 °C": 190.0}}], "rates": {"100 °C": {"prefactor_THz": 160.0, "log10_of_the_rate_per_second": {"r²SCAN": 0.8, "HSE06": 0.8, "DD-PBE0": 0.9, "HISS": 1.1, "HSE06, relaxed": 0.7}, "range_in_decades": 0.4}, "250 °C": {"prefactor_THz": 180.0, "log10_of_the_rate_per_second": {"r²SCAN": 4.6, "HSE06": 4.6, "DD-PBE0": 4.7, "HISS": 4.8, "HSE06, relaxed": 4.5}, "range_in_decades": 0.3}, "400 °C": {"prefactor_THz": 180.0, "log10_of_the_rate_per_second": {"r²SCAN": 6.7, "HSE06": 6.7, "DD-PBE0": 6.8, "HISS": 6.9, "HSE06, relaxed": 6.6}, "range_in_decades": 0.3}}, "notes": ["Its rates count the other saddle given too, while the barrier and the prefactor beside them are those of r²SCAN's highest alone. A height over it is from single points at both saddles, as the search left them, with spin tested only at a narrow gap. Relaxed HSE06 takes HSE06's."]}, {"hop": "the vacancy moves", "saddles_on_the_way": 3, "film's_change": {"furthest_move": "O by 3.39 Å", "move_over_0.5_Å": "7 O and 3 Zn", "bonds_broken": "3 In–O, 1 Ga–O and 5 Zn–O", "bonds_made": "4 In–O and 7 Zn–O"}, "saddle": {"its_unstable_mode_moves_most": "O", "moving_O's_metals": "Zn at 1.93 Å (4 O), In at 2.13 Å (5 O), Zn at 2.37 Å (5 O)", "atoms_within_3.5_Å_of_the_moving_O_xyz": "O 0.00 0.00 0.00; Zn 0.45 0.05 1.88; In -0.45 1.11 -1.77; Zn 2.20 -0.89 -0.11; In -2.52 0.53 0.93; O 1.27 -2.43 -0.89; O -1.24 0.79 2.58; O -0.60 -0.48 -3.05; Zn -0.42 -3.12 -0.34; O -0.87 2.91 -0.93; O 0.82 -1.75 2.55", "imaginary_wavenumber_cm⁻¹": 174}, "end": {"metals_about_the_emptied_site": "In2Zn2"}, "end_over_the_start_eV": {"r²SCAN": 0.83, "HSE06": 0.85, "DD-PBE0": 0.84, "HISS": 0.83, "HSE06, relaxed": 0.86}, "barrier_eV": {"r²SCAN": 1.17, "HSE06": 1.24, "DD-PBE0": 1.25, "HISS": 1.34, "HSE06, relaxed": 1.24}, "barrier's_range_across_methods": {"eV": 0.18, "percent_of_their_mean": 14}, "zero-point_change_eV": -0.02, "rates": {"100 °C": {"prefactor_THz": 32.0, "log10_of_the_rate_per_second": {"r²SCAN": -2.3, "HSE06": -3.3, "DD-PBE0": -3.4, "HISS": -4.6, "HSE06, relaxed": -3.3}, "range_in_decades": 2.4}, "250 °C": {"prefactor_THz": 30.0, "log10_of_the_rate_per_second": {"r²SCAN": 2.2, "HSE06": 1.5, "DD-PBE0": 1.4, "HISS": 0.6, "HSE06, relaxed": 1.5}, "range_in_decades": 1.7}, "400 °C": {"prefactor_THz": 30.0, "log10_of_the_rate_per_second": {"r²SCAN": 4.7, "HSE06": 4.2, "DD-PBE0": 4.1, "HISS": 3.4, "HSE06, relaxed": 4.2}, "range_in_decades": 1.3}}}]}, {"charge": "0", "start": {"vacant_O_site_in_the_perfect_film": {"its_metals_(and_how_many_O_each_has)": "Zn at 1.92 Å (4 O), Zn at 1.95 Å (4 O), In at 2.11 Å (5 O)", "Bader_charge_e": -1.24, "electron's_potential_energy_over_the_mean_at_O_eV": 0.31}, "trapped_electrons": {"of_the_highest_filled_level": "In with 3 O has 18% (and gains 0.66 e), Zn with 3 O has 13% (and gains 0.31 e), Zn with 3 O has 8% (and gains 0.17 e)", "closest_of_those_metals": "Zn–Zn at 2.67 Å, against 2.77 in the perfect film"}}, "search": "14 relaxations at neighbouring places, 12 NEBs and 15 saddles", "ionising": "It can give electrons to the conduction band. In r²SCAN the lowest such way found has its top 0.70 eV over the start. That is only an upper bound, and has no rate, since the band lies well over its true edge at this k-point. That way is lower than any hop that was found at this charge, so in r²SCAN it would probably ionise first.", "hops": [{"hop": "the vacancy moves", "saddles_on_the_way": 2, "film's_change": {"furthest_move": "O by 2.49 Å", "move_over_0.5_Å": "3 O and 3 Zn", "bonds_broken": "1 In–O, 1 Ga–O and 2 Zn–O", "bonds_made": "1 In–O and 2 Zn–O"}, "saddle": {"its_unstable_mode_moves_most": "O", "moving_O's_metals": "Zn at 1.99 Å (4 O), Zn at 1.99 Å (4 O), Zn at 2.09 Å (4 O), In at 2.51 Å (5 O)", "atoms_within_3.5_Å_of_the_moving_O_xyz": "O 0.00 0.00 0.00; Zn -0.37 -1.75 0.88; Zn 0.80 1.64 0.81; Zn 0.13 0.11 -2.08; Ga 2.15 -1.03 -0.58; In -2.46 0.03 -0.48; O -1.41 1.36 -1.85; O 1.26 -2.63 -0.02; O 0.69 -1.75 2.53; O -0.67 -1.56 -2.88; O 1.24 1.43 2.78; O 0.09 3.42 0.15; O -1.46 -3.15 0.04", "imaginary_wavenumber_cm⁻¹": 302}, "end": {"trapped_electrons": {"of_the_highest_filled_level": "Ga with 3 O has 22% (and gains 0.75 e), Zn with 3 O has 18% (and gains 0.40 e)", "closest_of_those_metals": "Ga–Zn at 2.48 Å, against 3.10 in the perfect film"}, "metals_about_the_emptied_site": "GaZn2"}, "end_over_the_start_eV": {"r²SCAN": 0.27, "HSE06": 0.31, "DD-PBE0": 0.32, "HISS": 0.32, "HSE06, relaxed": 0.31}, "barrier_eV": {"r²SCAN": 1.56, "HSE06": 1.81, "DD-PBE0": 1.95, "HISS": 2.28, "HSE06, relaxed": 1.81}, "barrier's_range_across_methods": {"eV": 0.72, "percent_of_their_mean": 38}, "repeats": [{"method": "Exact exchange with RPA correlation in our DFT code, on r²SCAN's orbitals, with a screening cutoff of 200 eV and at the same k-point and structures. The program warns of so coarse a mesh, but in one InGaZnO₄ cell a 2×2×2 one moved a level and two barriers by under 0.01 eV (about 1% of a barrier).", "barrier_eV": 1.87}], "zero-point_change_eV": -0.06, "rates": {"100 °C": {"prefactor_THz": 36.0, "log10_of_the_rate_per_second": {"HSE06": -11.0, "DD-PBE0": -12.8, "HISS": -17.2, "HSE06, relaxed": -10.9}, "range_in_decades": 6.3}, "250 °C": {"prefactor_THz": 28.0, "log10_of_the_rate_per_second": {"HSE06": -4.0, "DD-PBE0": -5.3, "HISS": -8.5, "HSE06, relaxed": -4.0}, "range_in_decades": 4.5}, "400 °C": {"prefactor_THz": 25.0, "log10_of_the_rate_per_second": {"HSE06": -0.2, "DD-PBE0": -1.2, "HISS": -3.6, "HSE06, relaxed": -0.2}, "range_in_decades": 3.5}}, "notes": ["At the saddle, in r²SCAN, the highest filled level lies over the conduction edge or within 0.3 eV of it, so in a larger cell the band may take its electrons.", "At the saddle, in HISS, two electrons are unpaired, though the structure was found without spin."]}]}], "note_on_the_runs": "A run of rough relaxations has up to four, with the time of all and the steps of the longest.", "run_times": ["rough r²SCAN relaxations of a search, in our DFT code, 11 runs (161 atoms): 115 to 570 s each on 8 vCPUs (AMD EPYC).", "rough r²SCAN bands, with their saddles and descents, in our DFT code, 67 runs (161 atoms): 88 to 1,478 s each on 8 vCPUs (AMD EPYC, Intel Xeon).", "r²SCAN saddle search and single point, in our DFT code, 5 runs (161 atoms): 240 to 394 s each on 8 vCPUs (AMD EPYC).", "single points in HSE06, DD-PBE0, HISS, with the search for lower states, in our DFT code, 8 runs (161 atoms): 38 to 204 s each on one H200.", "HSE06 saddle search and single point, in our DFT code, 4 runs (161 atoms): 25 to 46 s each on one H200.", "r²SCAN relaxation and single point, in our DFT code, 4 runs (161 atoms): 210 to 282 s each on 8 vCPUs (AMD EPYC).", "HSE06 relaxation and single point, in our DFT code, 4 runs (161 atoms): 21 to 28 s each on one H200.", "the whole cell's rough r²SCAN force constants, by finite differences, in our DFT code, 6 runs (161 atoms): 148 to 175 s each on one H200.", "single point with r²SCAN, then the RPA, in our DFT code, 4 runs (161 atoms): 77 to 90 s each on one H200.", "the whole cell's rough r²SCAN force constants, by finite differences, in our DFT code (161 atoms): 173 s on one H100.", "single points in r²SCAN, HSE06, DD-PBE0, HISS, with the search for lower states, in our DFT code, 2 runs (161 atoms): 41 s each on one H100."]}